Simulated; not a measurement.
{"material": "Fm-3m MgO(100) on I4/mmm Bi₂O₂Te(103)", "family": "junctions of semiconductors and insulators", "design": {"substrate": "Bi2O2Te", "film": "MgO", "fit": 1}, "method": "One abrupt interface between two stoichiometric slabs in vacuum, at 0 K, with the film strained to the substrate. Indices are on the axes of each space group's standard setting. Each crystal was relaxed beforehand in r²SCAN+rVV10 in VASP. The learned potential PET-MAD ranked its faces and endings, and with D3 chose the arrangement, and but for magnetic metals and some other magnets set the film's thinning and inner displacements and each slab's far face, which DFT holds as they are. r²SCAN+rVV10 in our DFT code (PAW, 480 eV, dipole correction) relaxed up to 6 Å on each side of the interface, and the same atoms of each slab alone, for up to three pairs of endings. The values are those of the pair with the highest work of separation less the cost of its two cuts, which is the potential's less what the bare slabs gain in DFT. Band edges are those of the unstrained bulk crystals in HSE06, plus any spin–orbit shift, lined up by the atoms' potentials in each slab's middle, and followed to the interface along any field there. The spin–orbit shifts of Bi₂O₂Te are HSE06's own, on that build. They're how far the whole zone's edges move, against the mean potential, when the coupling is turned on.", "check_against_measurements": {"summary": "The valence offsets were compared with published measurements on 103 pairs, whatever face was measured, and the conduction offsets on 40, many of them derived from measured gaps. They were 0.91 and 0.93 eV off (root mean square). Half of the valence offsets were within 0.38 eV, but 19 missed by over 1 eV, and the worst by 3.9 eV. Sorted afterwards, those with a face that is said to be made neutral by a partly filled plane, or with a warning of a field, did no better than predicting no change, and those with a gap of over 6 eV were about 1.2 eV off. The work and the dipole are unchecked. About a fifth of the library was added after this comparison: most of its magnets, ordered alloys and semimetals, every crystal of over 24 atoms, and those with Pr, Nd or a noble gas.", "properties": {"valence offset": {"bar": "missed, with a mean error in a change of 0.92 eV, against a bar of 0.35 and 1.76 for predicting no change", "least_change_taken_as_resolved": "0.95 eV"}, "conduction offset": {"bar": "missed, with a mean error in a change of 0.70 eV, against a bar of 0.35 and 1.42 for predicting no change", "least_change_taken_as_resolved": "0.95 eV"}}}, "known_limit": "Our DFT code often warns that a k-mesh, which is shifted off Γ, lacks the crystal's symmetry. For 107 bulk crystals with that warning, the HSE06 gaps were within 0.1 eV of VASP's. Its effect on the slabs is untested.", "warnings": ["Nothing tests how far the two crystals would react in time, or whether this interface could be grown. Other faces, endings or oxygen contents can give very different values."], "caution": "Some of these results are doubtful; see the notes after them.", "substrate": {"formula": "Bi2O2Te", "space_group": "I4/mmm", "lattice_lengths_A": [3.98, 3.98, 12.696], "face": "(103)", "cells_in_the_ending": 1, "outer_planes_before_relaxing": "O, Bi₂Te at 0.7 Å, O at 1.4 Å, O at 2.9 Å", "on_the_relaxed_bare_face": "each element's outermost atom lies at a depth of 0.0 Å for O, 0.6 Å for Bi and 0.7 Å for Te", "hse06_gap_eV": 0.1, "r2scan_rvv10_gap_without_spin_orbit_coupling_eV": 0.18, "spin_orbit_coupling_included": true, "bare_ionisation_energy_eV": 4.73, "bare_electron_affinity_eV": 4.63}, "film": {"formula": "MgO", "space_group": "Fm-3m", "lattice_lengths_A": [4.185, 4.185, 4.185], "face": "(100)", "cells_in_the_ending": 1, "outer_planes_before_relaxing": "MgO, MgO at 2.1 Å", "on_the_relaxed_bare_face": "each element's outermost atom lies at a depth of 0.0 Å for O and 0.0 Å for Mg", "note": "The lattice lengths are the unstrained crystal's, and the bare levels the strained film's.", "hse06_gap_eV": 6.69, "r2scan_rvv10_gap_without_spin_orbit_coupling_eV": 5.78, "spin_orbit_coupling_included": false, "bare_ionisation_energy_eV": 6.28, "bare_electron_affinity_eV": -0.42}, "fit": "8 cells of MgO(100) on 2 of Bi₂O₂Te(103), with [001] along [010], in 69.4 Å² and 224 atoms; the film is strained by +4.1% and −4.9% in the plane and +0.7% along its normal", "values": {"valence_offset_eV": -1.98, "conduction_offset_eV": 4.61, "work_of_separation_J_per_m2": 0.55, "shortest_distance_across_A": 2.18, "interface_dipole_eV": -0.44, "alignment": "straddling (type I), with the lower conduction edge in Bi₂O₂Te and the higher valence edge in Bi₂O₂Te"}, "standard_errors": {}, "definitions": {"valence_offset_eV": "The film's valence edge less the substrate's.", "conduction_offset_eV": "The film's conduction edge less the substrate's.", "work_of_separation_J_per_m2": "The energy to part the interface into two relaxed slabs, with the film still strained.", "shortest_distance_across_A": "The shortest distance between an atom of the substrate and one of the film.", "interface_dipole_eV": "How far joining raises the film's levels against the substrate's, from where a common vacuum level puts them."}, "search": ["the learned potential PET-MAD, with D3's dispersion, relaxed 32 placings, and has a work of separation of 0.76 J/m² for this one", "Bi₂O₂Te ends, before relaxing and in one cell of its face, in O, Bi₂Te at 0.7 Å, O at 1.4 Å, O at 2.9 Å", "MgO ends, before relaxing and in one cell of its face, in MgO, MgO at 2.1 Å"], "other_endings": [], "bonding": "shortest distance across 2.18 Å (Mg–O, the film's atom first); contacts within 1.17 times their covalent radii and 0.7 Å of both atoms' shortest: Mg–O 2.9 per nm² at 2.18–2.19 Å, Mg–Bi 2.9 per nm² at 3.29 Å", "structure": {"cell_A": [[3.98, 0.0, 0.0], [0.0, 17.428, 0.0], [0.0, 0.0, 53.76]], "symbols": "O Bi Te Bi O O Bi Te Bi O O Bi Te Bi O O Bi Te Bi O O Bi Te Bi O O Bi Te Bi O O Bi Te Bi O O Bi Te Bi O O Bi Te Bi O O Bi Te Bi O O Bi Te Bi O O Bi Te Bi O O Bi Te Bi O O Bi Te Bi O O Bi Te Bi O O Bi Te Bi O Mg O Mg O Mg O Mg O Mg O Mg O Mg O Mg O Mg O Mg O Mg O Mg O Mg O Mg O Mg O Mg O Mg O Mg O Mg O Mg O Mg O Mg O Mg O Mg O Mg O Mg O Mg O Mg O Mg O Mg O Mg O Mg O Mg O Mg O Mg O Mg O Mg O Mg O Mg O Mg O Mg O Mg O Mg O Mg O Mg O Mg O Mg O Mg O Mg O Mg O Mg O Mg O Mg O Mg O Mg O Mg O Mg O Mg O Mg O Mg O Mg O Mg O Mg O Mg O Mg O Mg O Mg O Mg O Mg O Mg O Mg O Mg O", "substrate_atoms": 80, "positions_from_the_learned_potential_A": [[1.98, 6.61, 6.5], [1.98, 4.42, 7.02], [3.97, 1.73, 7.12], [3.95, 7.45, 7.28], [3.97, 5.28, 7.8], [1.99, 4.04, 9.22], [1.99, 1.73, 9.66], [2.0, 7.67, 9.9], [3.98, 4.84, 10.16], [0.0, 2.67, 10.67], [1.99, 1.24, 12.09], [3.98, 7.7, 12.69], [1.99, 4.92, 12.81], [0.0, 2.14, 12.93], [1.99, 8.59, 13.54], [0.0, 7.23, 14.99], [3.98, 4.97, 15.59], [1.99, 2.19, 15.71], [1.99, 8.12, 15.83], [1.99, 5.87, 16.43], [0.0, 4.5, 17.88], [3.98, 2.24, 18.49], [0.0, 8.18, 18.61], [1.99, 5.4, 18.73], [1.99, 3.14, 19.33], [0.0, 1.78, 20.78], [1.99, 8.23, 21.39], [0.0, 5.45, 21.51], [1.99, 2.67, 21.63], [1.99, 0.41, 22.23], [1.98, 7.75, 23.7], [1.91, 5.53, 24.21], [3.81, 2.77, 24.5], [3.9, 8.61, 24.58], [3.9, 6.38, 25.11], [1.87, 5.07, 26.51], [2.1, 2.76, 27.02], [3.8, 0.01, 27.31], [3.79, 5.89, 27.34], [3.6, 3.79, 28.12], [3.97, 15.32, 6.5], [3.97, 13.13, 7.02], [1.98, 10.44, 7.12], [1.96, 16.16, 7.28], [1.98, 14.0, 7.8], [3.98, 12.75, 9.22], [0.0, 10.45, 9.66], [0.01, 16.38, 9.9], [1.99, 13.55, 10.16], [1.99, 11.38, 10.67], [0.0, 9.96, 12.09], [1.99, 16.41, 12.69], [0.0, 13.63, 12.81], [1.99, 10.85, 12.93], [0.0, 17.31, 13.54], [1.99, 15.94, 14.99], [1.99, 13.69, 15.59], [0.0, 10.91, 15.71], [0.0, 16.84, 15.83], [0.0, 14.58, 16.43], [1.99, 13.22, 17.88], [1.99, 10.96, 18.49], [1.99, 16.89, 18.61], [0.0, 14.11, 18.73], [0.0, 11.85, 19.33], [1.99, 10.49, 20.78], [3.98, 16.95, 21.39], [1.99, 14.17, 21.51], [0.0, 11.39, 21.63], [0.0, 9.13, 22.23], [0.0, 16.47, 23.69], [0.08, 14.25, 24.21], [2.16, 11.48, 24.5], [2.07, 17.33, 24.58], [2.07, 15.09, 25.11], [0.12, 13.79, 26.51], [3.87, 11.47, 27.03], [2.16, 8.73, 27.31], [2.17, 14.6, 27.34], [2.36, 12.5, 28.12], [0.98, 10.45, 47.24], [2.97, 10.45, 47.26], [2.97, 10.46, 45.15], [0.98, 10.45, 45.13], [0.99, 10.46, 43.04], [2.97, 10.45, 43.03], [2.98, 10.46, 40.93], [2.98, 8.28, 40.93], [0.99, 10.46, 38.83], [2.98, 10.46, 38.83], [2.98, 10.46, 36.72], [2.98, 12.63, 36.72], [0.98, 10.46, 34.6], [2.97, 10.45, 34.64], [2.97, 10.47, 32.49], [0.98, 10.45, 32.54], [0.97, 10.44, 30.43], [2.97, 10.44, 30.42], [0.98, 14.81, 47.24], [2.97, 14.81, 47.26], [2.97, 14.81, 45.15], [0.98, 14.81, 45.13], [0.99, 14.81, 43.04], [2.97, 14.81, 43.03], [2.98, 14.81, 40.93], [2.98, 12.63, 40.93], [0.99, 14.81, 38.83], [2.98, 14.81, 38.83], [2.98, 14.81, 36.72], [2.98, 16.99, 36.72], [0.98, 14.81, 34.6], [2.97, 14.81, 34.64], [2.95, 14.79, 32.5], [0.96, 14.81, 32.53], [0.94, 14.81, 30.48], [2.94, 14.83, 30.32], [2.97, 12.63, 47.24], [0.98, 12.63, 47.26], [0.98, 12.64, 45.15], [2.97, 12.63, 45.13], [2.98, 12.63, 43.04], [0.99, 12.63, 43.03], [0.99, 12.63, 40.93], [0.99, 10.46, 40.93], [2.98, 12.63, 38.83], [0.99, 12.63, 38.83], [0.99, 12.63, 36.72], [0.99, 14.81, 36.72], [2.96, 12.63, 34.6], [0.97, 12.63, 34.65], [0.95, 12.62, 32.48], [2.94, 12.64, 32.55], [2.89, 12.59, 30.19], [0.9, 12.64, 30.45], [0.98, 1.74, 47.24], [2.97, 1.74, 47.26], [2.97, 1.74, 45.15], [0.98, 1.74, 45.13], [0.99, 1.74, 43.04], [2.97, 1.74, 43.03], [2.98, 1.74, 40.93], [2.98, 16.99, 40.93], [0.99, 1.74, 38.83], [2.98, 1.74, 38.83], [2.98, 1.74, 36.72], [2.98, 3.92, 36.72], [0.99, 1.74, 34.6], [2.98, 1.74, 34.64], [2.99, 1.76, 32.49], [1.0, 1.74, 32.54], [1.0, 1.73, 30.43], [2.99, 1.73, 30.42], [2.97, 16.99, 47.24], [0.98, 16.99, 47.26], [0.98, 16.99, 45.15], [2.97, 16.99, 45.13], [2.98, 16.99, 43.04], [0.99, 16.99, 43.03], [0.99, 16.99, 40.93], [0.99, 14.81, 40.93], [2.98, 16.99, 38.83], [0.99, 16.99, 38.83], [0.99, 16.99, 36.72], [0.99, 1.74, 36.72], [2.98, 16.99, 34.6], [0.99, 16.99, 34.64], [0.99, 16.99, 32.5], [2.98, 16.98, 32.54], [2.98, 17.01, 30.34], [1.0, 16.98, 30.46], [0.98, 6.1, 47.24], [2.97, 6.1, 47.26], [2.97, 6.1, 45.15], [0.98, 6.1, 45.13], [0.99, 6.1, 43.04], [2.97, 6.1, 43.03], [2.98, 6.1, 40.93], [2.98, 3.92, 40.93], [0.99, 6.1, 38.83], [2.98, 6.1, 38.83], [2.98, 6.1, 36.72], [2.98, 8.28, 36.72], [1.0, 6.09, 34.61], [2.98, 6.1, 34.64], [3.0, 6.07, 32.5], [1.01, 6.1, 32.53], [1.03, 6.1, 30.48], [3.01, 6.11, 30.32], [2.97, 3.92, 47.24], [0.98, 3.92, 47.26], [0.98, 3.92, 45.15], [2.97, 3.92, 45.13], [2.98, 3.92, 43.04], [0.99, 3.92, 43.03], [0.99, 3.92, 40.93], [0.99, 1.74, 40.93], [2.98, 3.92, 38.83], [0.99, 3.92, 38.83], [0.99, 3.92, 36.72], [0.99, 6.1, 36.72], [2.99, 3.92, 34.6], [1.0, 3.92, 34.65], [1.02, 3.91, 32.48], [3.01, 3.93, 32.55], [3.06, 3.88, 30.2], [1.07, 3.93, 30.45], [2.97, 8.28, 47.24], [0.98, 8.27, 47.26], [0.98, 8.28, 45.15], [2.97, 8.27, 45.13], [2.98, 8.28, 43.04], [0.99, 8.28, 43.03], [0.99, 8.28, 40.93], [0.99, 6.1, 40.93], [2.98, 8.28, 38.83], [0.99, 8.28, 38.83], [0.99, 8.28, 36.72], [0.99, 10.46, 36.72], [2.98, 8.28, 34.6], [0.99, 8.27, 34.64], [0.99, 8.28, 32.5], [2.97, 8.26, 32.54], [2.97, 8.29, 30.33], [0.98, 8.26, 30.46]], "relaxed_positions_A": [[1.98, 6.61, 6.5], [1.98, 4.42, 7.02], [3.97, 1.73, 7.12], [3.95, 7.45, 7.28], [3.97, 5.28, 7.8], [1.99, 4.04, 9.22], [1.99, 1.73, 9.66], [2.0, 7.67, 9.9], [3.98, 4.84, 10.16], [0.0, 2.67, 10.67], [1.99, 1.24, 12.09], [3.98, 7.7, 12.69], [1.99, 4.92, 12.81], [0.0, 2.14, 12.93], [1.99, 8.59, 13.54], [0.0, 7.23, 14.99], [3.98, 4.97, 15.59], [1.99, 2.19, 15.71], [1.99, 8.12, 15.83], [1.99, 5.87, 16.43], [0.0, 4.5, 17.88], [3.98, 2.24, 18.49], [0.0, 8.18, 18.61], [1.99, 5.4, 18.73], [1.99, 3.14, 19.33], [0.0, 1.78, 20.78], [1.99, 8.23, 21.39], [0.0, 5.45, 21.51], [1.99, 2.67, 21.63], [1.99, 0.41, 22.23], [1.95, 7.74, 23.66], [1.85, 5.57, 24.27], [3.74, 2.78, 24.55], [3.85, 8.63, 24.64], [3.84, 6.39, 25.14], [1.79, 5.11, 26.58], [1.85, 2.97, 27.1], [4.0, -0.09, 27.2], [3.67, 6.03, 27.46], [3.59, 3.78, 28.07], [3.97, 15.32, 6.5], [3.97, 13.13, 7.02], [1.98, 10.44, 7.12], [1.96, 16.16, 7.28], [1.98, 14.0, 7.8], [3.98, 12.75, 9.22], [0.0, 10.45, 9.66], [0.01, 16.38, 9.9], [1.99, 13.55, 10.16], [1.99, 11.38, 10.67], [0.0, 9.96, 12.09], [1.99, 16.41, 12.69], [0.0, 13.63, 12.81], [1.99, 10.85, 12.93], [0.0, 17.31, 13.54], [1.99, 15.94, 14.99], [1.99, 13.69, 15.59], [0.0, 10.91, 15.71], [0.0, 16.84, 15.83], [0.0, 14.58, 16.43], [1.99, 13.22, 17.88], [1.99, 10.96, 18.49], [1.99, 16.89, 18.61], [0.0, 14.11, 18.73], [0.0, 11.85, 19.33], [1.99, 10.49, 20.78], [3.98, 16.95, 21.39], [1.99, 14.17, 21.51], [0.0, 11.39, 21.63], [0.0, 9.13, 22.23], [0.04, 16.46, 23.66], [0.14, 14.28, 24.27], [2.22, 11.5, 24.55], [2.12, 17.34, 24.64], [2.13, 15.1, 25.14], [0.2, 13.82, 26.58], [4.13, 11.68, 27.11], [1.97, 8.62, 27.2], [2.29, 14.74, 27.46], [2.38, 12.5, 28.07], [0.99, 10.41, 47.24], [2.98, 10.41, 47.26], [2.98, 10.42, 45.15], [0.99, 10.41, 45.13], [0.99, 10.41, 43.05], [2.98, 10.41, 43.03], [2.98, 10.41, 40.94], [2.98, 8.24, 40.94], [0.99, 10.41, 38.83], [2.98, 10.41, 38.83], [2.98, 10.41, 36.72], [2.98, 12.59, 36.72], [0.98, 10.42, 34.61], [2.97, 10.41, 34.61], [2.96, 10.43, 32.49], [0.98, 10.41, 32.51], [0.97, 10.39, 30.43], [2.96, 10.4, 30.38], [0.99, 14.77, 47.24], [2.98, 14.77, 47.26], [2.98, 14.77, 45.15], [0.99, 14.77, 45.13], [0.99, 14.77, 43.05], [2.98, 14.77, 43.03], [2.98, 14.77, 40.94], [2.98, 12.59, 40.94], [0.99, 14.77, 38.83], [2.98, 14.77, 38.83], [2.98, 14.77, 36.72], [2.98, 16.95, 36.72], [0.98, 14.76, 34.62], [2.97, 14.77, 34.61], [2.95, 14.75, 32.53], [0.96, 14.76, 32.48], [0.93, 14.77, 30.45], [2.92, 14.79, 30.14], [2.98, 12.59, 47.24], [0.99, 12.59, 47.26], [0.99, 12.59, 45.15], [2.98, 12.59, 45.13], [2.98, 12.59, 43.05], [0.99, 12.59, 43.03], [0.99, 12.59, 40.94], [0.99, 10.41, 40.94], [2.98, 12.59, 38.83], [0.99, 12.59, 38.83], [0.99, 12.59, 36.72], [0.99, 14.77, 36.72], [2.96, 12.59, 34.6], [0.97, 12.6, 34.61], [0.95, 12.58, 32.46], [2.93, 12.61, 32.5], [2.87, 12.54, 30.2], [0.89, 12.6, 30.39], [0.99, 1.7, 47.24], [2.98, 1.7, 47.26], [2.98, 1.7, 45.15], [0.99, 1.7, 45.13], [0.99, 1.7, 43.05], [2.98, 1.7, 43.03], [2.98, 1.7, 40.94], [2.98, 16.95, 40.94], [0.99, 1.7, 38.83], [2.98, 1.7, 38.83], [2.98, 1.7, 36.72], [2.98, 3.88, 36.72], [1.0, 1.7, 34.61], [2.98, 1.7, 34.61], [2.99, 1.72, 32.49], [1.0, 1.7, 32.51], [1.01, 1.67, 30.43], [3.0, 1.68, 30.38], [2.98, 16.95, 47.24], [0.99, 16.95, 47.26], [0.99, 16.95, 45.15], [2.98, 16.95, 45.13], [2.98, 16.95, 43.05], [0.99, 16.95, 43.03], [0.99, 16.95, 40.94], [0.99, 14.77, 40.94], [2.98, 16.95, 38.83], [0.99, 16.95, 38.83], [0.99, 16.95, 36.72], [0.99, 1.7, 36.72], [2.98, 16.95, 34.61], [0.99, 16.94, 34.61], [0.99, 16.95, 32.5], [2.98, 16.92, 32.5], [2.98, 16.99, 30.36], [0.99, 16.93, 30.43], [0.99, 6.05, 47.24], [2.98, 6.05, 47.26], [2.98, 6.06, 45.15], [0.99, 6.05, 45.13], [0.99, 6.06, 43.05], [2.98, 6.06, 43.03], [2.98, 6.06, 40.94], [2.98, 3.88, 40.94], [0.99, 6.06, 38.83], [2.98, 6.06, 38.83], [2.98, 6.06, 36.72], [2.98, 8.24, 36.72], [1.0, 6.05, 34.62], [2.99, 6.06, 34.61], [3.01, 6.04, 32.53], [1.02, 6.05, 32.48], [1.05, 6.06, 30.45], [3.04, 6.08, 30.14], [2.98, 3.88, 47.24], [0.99, 3.87, 47.26], [0.99, 3.88, 45.15], [2.98, 3.87, 45.13], [2.98, 3.88, 43.05], [0.99, 3.88, 43.03], [0.99, 3.88, 40.94], [0.99, 1.7, 40.94], [2.98, 3.88, 38.83], [0.99, 3.88, 38.83], [0.99, 3.88, 36.72], [0.99, 6.06, 36.72], [3.0, 3.87, 34.6], [1.01, 3.88, 34.61], [1.03, 3.87, 32.46], [3.02, 3.9, 32.5], [3.08, 3.83, 30.2], [1.09, 3.88, 30.4], [2.98, 8.23, 47.24], [0.99, 8.23, 47.26], [0.99, 8.24, 45.15], [2.98, 8.23, 45.13], [2.98, 8.23, 43.05], [0.99, 8.23, 43.03], [0.99, 8.24, 40.94], [0.99, 6.06, 40.94], [2.98, 8.24, 38.83], [0.99, 8.24, 38.83], [0.99, 8.24, 36.72], [0.99, 10.41, 36.72], [2.98, 8.24, 34.61], [0.99, 8.23, 34.61], [0.99, 8.24, 32.5], [2.98, 8.2, 32.5], [2.98, 8.27, 30.36], [0.99, 8.22, 30.43]], "largest_force_eV_per_A": 0.045}, "notes_on_the_results": {"warnings": ["Spin–orbit coupling may close or invert Bi₂O₂Te's gap, so its edges may be out by a few tenths of an eV.", "The comparison with measurements had no search of the whole zone, and took every spin–orbit shift from r²SCAN, so it doesn't test how the edges of Bi₂O₂Te are found here."]}, "run_times": ["structure search with the learned potential PET-MAD and D3 (224 atoms): 354 s on 16 vCPUs (AMD EPYC).", "r²SCAN+rVV10 potentials and edges of a bulk crystal in our DFT code, 2 runs (2 to 5 atoms): 5 to 6 s each on 16 vCPUs (Intel Xeon).", "HSE06 band edges of a bulk crystal in our DFT code, 2 runs (2 to 5 atoms): 4 to 6 s each on 16 vCPUs (AMD EPYC).", "r²SCAN+rVV10 relaxation of a slab in our DFT code, 3 runs (80 to 224 atoms): 123 to 2,744 s each on 16 vCPUs (AMD EPYC, Intel Xeon).", "r²SCAN+rVV10 single point of a slab in our DFT code, 3 runs (80 to 224 atoms): 47 to 369 s each on 16 vCPUs (AMD EPYC).", "HSE06 band edges of Bi₂O₂Te, at listed points and over the zone, in our DFT code (5 atoms): 12 s on 16 vCPUs (AMD EPYC).", "HSE06 band edges of Bi₂O₂Te over the zone, without and with spin–orbit coupling, each started from r²SCAN, in our DFT code (5 atoms): 234 s on 16 vCPUs (Intel Xeon).", "HSE06 band edges of MgO, at listed points and over the zone, in our DFT code (2 atoms): 10 s on 16 vCPUs (Intel Xeon)."]}